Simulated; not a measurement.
{"material": "Pm-3n Nb₃Pt(111) on Pmn2₁ Cu₃PSe₄(010)", "family": "metals on semiconductors and insulators", "design": {"substrate": "Cu3PSe4", "film": "Nb3Pt", "fit": 1}, "method": "One abrupt interface between two stoichiometric slabs in vacuum, at 0 K, with the film strained to the substrate. Indices are on the axes of each space group's standard setting. Each crystal was relaxed beforehand in r²SCAN+rVV10 in VASP. The learned potential PET-MAD ranked its faces and endings, and with D3 chose the arrangement, and but for magnetic metals and some other magnets set the film's thinning and inner displacements and each slab's far face, which DFT holds as they are. r²SCAN+rVV10 in our DFT code (PAW, 480 eV, dipole correction) relaxed up to 6 Å on each side of the interface, and the same atoms of each slab alone, for up to three pairs of endings. The values are those of the pair with the highest work of separation less the cost of its two cuts, which is the potential's less what the bare slabs gain in DFT. Band edges are those of the unstrained bulk crystals in HSE06, plus any spin–orbit shift from r²SCAN in VASP, lined up by the atoms' potentials in each slab's middle, and followed to the interface along any field there.", "check_against_measurements": {"summary": "The barriers were compared with published measurements on 249 pairs, whatever face was measured and with a pair's two barriers related by its measured gap, and were 0.45 eV off for electrons and 0.53 for holes (root mean square), with the largest misses on wide gaps. Their differences between two substrates under one metal beat predicting none, though for electrons only narrowly without the gaps of over 5 eV, but those between two metals on one substrate didn't: they were 0.44 eV off against 0.38, though 70% of those measured at 0.2 eV or more had the right sign. The works were compared with those of 62 pairs, mostly from liquid drops on ceramics or glass and then raised by 28% (the median by which the solid metals' calculated surface energies exceed their liquids' measured surface tensions), and were 0.76 J/m² too high on average, most of all on nitrides, SiC and diamond, and their differences were worse than predicting none (1.04 against 0.54 J/m²). The dipole is unchecked. Where two metals' barriers were calculated to differ by 0.65 eV or more, the measured difference was typically a third of that, so a ranking of metals is the calculation's, and may not hold in real contacts. The 25 electron barriers that were calculated at 0.6 eV or less, with 1.5 eV or more for holes, were 0.5 eV too low on average. About a fifth of the library was added after this comparison: most of its magnets, ordered alloys and semimetals, every crystal of over 24 atoms, and those with Pr, Nd or a noble gas. Eleven electron barriers with those metals, seven of them Cr's, were then 0.77 eV off, or 0.43 without Cr on BN, which was 2.2 eV too low. Three more were stopped unfinished.", "properties": {"electron barrier": {"bar": "missed, with an error in a change of substrate of 0.63 eV, against a bar of 0.40 and 1.31 for predicting no change", "least_change_taken_as_resolved": "0.65 eV"}, "hole barrier": {"bar": "missed, with an error in a change of substrate of 0.80 eV, against a bar of 0.40 and 1.71 for predicting no change", "least_change_taken_as_resolved": "0.8 eV"}}, "failed": {"a barrier's change between two metals on one substrate": "an error of 0.44 eV, against a bar of 0.40 and 0.38 for predicting no change", "work of separation": "an error in a change of 1.04 J/m², against a bar of 0.45 and 0.54 for predicting no change"}}, "known_limit": "Against measurements of liquid metals on crystals with a gap, this method's works of separation did worse than predicting no change. They are those of ideal, clean faces, and can be many times the measured ones, above all on diamond, SiC and nitrides.", "warnings": ["Nothing tests how far the two crystals would react in time, or whether this interface could be grown. Other faces, endings or oxygen contents can give very different values."], "caution": "Some of these results are doubtful; see the notes after them.", "substrate": {"formula": "Cu3PSe4", "space_group": "Pmn2_1", "lattice_lengths_A": [7.638, 6.639, 6.357], "face": "(010)", "cells_in_the_ending": 1, "outer_planes_before_relaxing": "Cu₂Se₂, CuPSe₂ at 1.2 Å", "on_the_relaxed_bare_face": "each element's outermost atom lies at a depth of 0.0 Å for Se, 0.9 Å for Cu and 1.1 Å for P", "hse06_gap_eV": 1.07, "r2scan_rvv10_gap_without_spin_orbit_coupling_eV": 0.37, "spin_orbit_coupling_included": true, "bare_ionisation_energy_eV": 5.28, "bare_electron_affinity_eV": 4.21}, "film": {"formula": "Nb3Pt", "space_group": "Pm-3n", "lattice_lengths_A": [5.159, 5.159, 5.159], "face": "(111)", "cells_in_the_ending": 1, "outer_planes_before_relaxing": "Nb₃, Pt at 0.7 Å, Nb₃ at 1.5 Å, Pt at 2.2 Å", "on_the_relaxed_bare_face": "each element's outermost atom lies at a depth of 0.0 Å for Nb and 0.5 Å for Pt", "note": "The lattice lengths are the unstrained crystal's, and the bare levels the strained film's.", "bare_work_function_eV": 3.91}, "fit": "2 cells of Nb₃Pt(111) on 2 of Cu₃PSe₄(010), with [10-1] along [100], in 97.1 Å² and 192 atoms; the film is strained by +4.7% and +0.6% in the plane and −3.1% along its normal", "values": {"electron_barrier_eV": 0.64, "hole_barrier_eV": 0.43, "work_of_separation_J_per_m2": 3.32, "shortest_distance_across_A": 2.55, "interface_dipole_eV": -0.94}, "standard_errors": {"electron_barrier_eV": 0.2, "hole_barrier_eV": 0.2, "interface_dipole_eV": 0.2}, "definitions": {"electron_barrier_eV": "The substrate's conduction edge less the Fermi level.", "hole_barrier_eV": "The Fermi level less the substrate's valence edge.", "work_of_separation_J_per_m2": "The energy to part the interface into two relaxed slabs, with the film still strained.", "shortest_distance_across_A": "The shortest distance between an atom of the substrate and one of the film.", "interface_dipole_eV": "How far joining raises the film's levels against the substrate's, from where a common vacuum level puts them.", "standard_errors": "Rough allowances for tied endings, a field in a slab, charge in r²SCAN's bands or a semimetal's gap on the k-mesh. They aren't statistical, and leave out the method's own error."}, "search": ["the learned potential PET-MAD, with D3's dispersion, relaxed 32 placings of 2 pairs of endings, and has a work of separation of 3.63 J/m² for this one", "Cu₃PSe₄ ends, before relaxing and in one cell of its face, in Cu₂Se₂, CuPSe₂ at 1.2 Å", "Nb₃Pt ends, before relaxing and in one cell of its face, in Nb₃, Pt at 0.7 Å, Nb₃ at 1.5 Å, Pt at 2.2 Å"], "other_endings": ["in the same DFT with Nb₃Pt ending in Pt, Nb₃ at 0.7 Å, Pt at 1.5 Å, Nb₃ at 2.2 Å, which ranks 0.38 J/m² behind: electron barrier 0.63 eV, hole barrier 0.44 eV, dipole −0.81 eV and work of separation 2.95 J/m², with a bare work function of 4.03 eV for Nb₃Pt and Pt–P nearest across (its joined cell's furthest atom, of Cu, moved 2.74 Å; less sure, for charge in r²SCAN's own bands, a rearranged joined cell and the start of a reaction or of mixing)"], "bonding": "shortest distance across 2.55 Å (Nb–Se, the film's atom first); contacts within 1.17 times their covalent radii and 0.7 Å of both atoms' shortest: Nb–Se 20.6 per nm² at 2.55–2.95 Å, Nb–Cu 17.5 per nm² at 2.58–3.26 Å, Nb–P 2.1 per nm² at 2.65–2.75 Å, Pt–Se 1.0 per nm² at 2.90 Å, Pt–Cu 1.0 per nm² at 3.10 Å", "structure": {"cell_A": [[0.0, 7.638, 0.0], [-12.713, 0.0, 0.0], [0.0, 0.0, 50.4]], "symbols": "Se Se Cu Cu Se P Cu Se Se Cu P Se Cu Cu Se Se Se Se Cu Cu Se P Cu Se Se Cu P Se Cu Cu Se Se Se Se Cu Cu Se P Cu Se Se Cu P Se Cu Cu Se Se Se Se Cu Cu Se P Cu Se Se Cu P Se Cu Cu Se Se Se Se Cu Cu Se P Cu Se Se Cu P Se Cu Cu Se Se Se Se Cu Cu Se P Cu Se Se Cu P Se Cu Cu Se Se Se Se Cu Cu Se P Cu Se Se Cu P Se Cu Cu Se Se Se Se Cu Cu Se P Cu Se Se Cu P Se Cu Cu Se Se Pt Nb Nb Nb Pt Nb Nb Nb Pt Nb Nb Nb Pt Nb Nb Nb Pt Nb Nb Nb Pt Nb Nb Nb Pt Nb Nb Nb Pt Nb Nb Nb Pt Nb Nb Nb Pt Nb Nb Nb Pt Nb Nb Nb Pt Nb Nb Nb Pt Nb Nb Nb Pt Nb Nb Nb Pt Nb Nb Nb Pt Nb Nb Nb", "substrate_atoms": 128, "positions_from_the_learned_potential_A": [[-0.66, 2.01, 7.07], [-0.67, 5.64, 7.08], [-2.76, 1.85, 8.0], [-2.77, 5.79, 8.0], [-4.04, 3.82, 7.97], [-6.31, 3.83, 8.21], [-6.6, 0.01, 8.36], [-4.06, 7.64, 8.57], [-0.75, 3.82, 10.34], [-3.15, 3.82, 10.22], [-3.16, 0.0, 10.62], [-0.9, 7.64, 10.66], [-6.27, 1.96, 11.55], [-6.27, 5.67, 11.56], [-3.9, 1.86, 11.65], [-3.9, 5.78, 11.65], [-0.72, 1.96, 13.8], [-0.72, 5.68, 13.8], [-3.09, 1.87, 13.9], [-3.09, 5.76, 13.9], [-4.07, 3.82, 14.85], [-6.34, 3.82, 14.89], [-6.36, 0.0, 15.03], [-3.96, 0.0, 15.09], [-0.78, 3.82, 17.0], [-3.18, 3.82, 17.06], [-3.16, 0.0, 17.2], [-0.89, 0.0, 17.24], [-6.26, 1.94, 18.19], [-6.26, 5.69, 18.19], [-3.9, 1.86, 18.29], [-3.9, 5.78, 18.29], [-0.72, 1.96, 20.44], [-0.72, 5.68, 20.44], [-3.09, 1.87, 20.54], [-3.09, 5.76, 20.54], [-4.07, 3.82, 21.49], [-6.34, 3.82, 21.53], [-6.36, 0.0, 21.67], [-3.96, 0.0, 21.73], [-0.78, 3.82, 23.64], [-3.18, 3.82, 23.7], [-3.16, 0.0, 23.83], [-0.89, 0.0, 23.88], [-6.26, 1.94, 24.82], [-6.26, 5.69, 24.82], [-3.9, 1.86, 24.92], [-3.9, 5.78, 24.92], [-0.71, 2.06, 27.11], [-0.72, 5.72, 27.06], [-3.06, 1.9, 27.22], [-3.12, 5.69, 27.21], [-4.12, 3.76, 28.22], [-6.49, 3.6, 28.34], [-6.27, 7.39, 28.01], [-3.96, 7.63, 28.32], [-1.35, 4.09, 31.66], [-3.24, 4.75, 30.19], [-3.33, 6.99, 30.46], [-1.24, 0.3, 30.45], [-7.13, 0.77, 31.75], [-7.24, 6.04, 32.38], [-4.97, 1.94, 31.14], [-5.12, 5.02, 31.84], [-7.02, 2.01, 7.07], [-7.03, 5.64, 7.08], [-9.12, 1.85, 8.0], [-9.13, 5.79, 8.0], [-10.4, 3.82, 7.97], [-12.67, 3.83, 8.21], [-0.24, 0.01, 8.36], [-10.41, 7.64, 8.57], [-7.11, 3.82, 10.34], [-9.51, 3.82, 10.22], [-9.52, 0.0, 10.62], [-7.25, 7.64, 10.66], [-12.63, 1.96, 11.55], [-12.63, 5.67, 11.56], [-10.26, 1.86, 11.65], [-10.26, 5.78, 11.65], [-7.08, 1.96, 13.8], [-7.08, 5.68, 13.8], [-9.44, 1.87, 13.9], [-9.44, 5.76, 13.9], [-10.43, 3.82, 14.85], [-12.69, 3.82, 14.89], [-12.71, 0.0, 15.03], [-10.31, 0.0, 15.09], [-7.14, 3.82, 17.0], [-9.53, 3.82, 17.06], [-9.51, 0.0, 17.2], [-7.25, 0.0, 17.24], [-12.62, 1.94, 18.19], [-12.62, 5.69, 18.19], [-10.26, 1.86, 18.29], [-10.26, 5.78, 18.29], [-7.08, 1.96, 20.44], [-7.08, 5.68, 20.44], [-9.44, 1.87, 20.54], [-9.44, 5.76, 20.54], [-10.43, 3.82, 21.49], [-12.69, 3.82, 21.53], [-12.71, 0.0, 21.67], [-10.31, 0.0, 21.73], [-7.14, 3.82, 23.64], [-9.53, 3.82, 23.7], [-9.51, 0.0, 23.83], [-7.25, 0.0, 23.88], [-12.62, 1.94, 24.82], [-12.62, 5.69, 24.82], [-10.26, 1.86, 24.92], [-10.26, 5.78, 24.92], [-7.07, 1.82, 27.04], [-7.18, 5.4, 27.0], [-9.48, 1.96, 27.17], [-9.53, 5.83, 27.24], [-10.39, 3.87, 28.23], [-12.65, 3.91, 28.3], [-12.71, 0.05, 28.32], [-10.32, 0.11, 28.37], [-8.66, 4.08, 31.81], [-7.72, 2.59, 30.05], [-9.02, 0.63, 30.32], [-7.4, 6.68, 30.02], [-1.02, 1.8, 32.34], [-0.72, 5.56, 29.78], [-11.3, 1.7, 31.8], [-11.27, 5.86, 31.13], [-5.04, 2.1, 43.33], [-5.5, 5.12, 42.82], [-7.37, 0.23, 42.83], [-2.31, 1.0, 42.82], [-2.94, 5.95, 42.18], [-6.62, 3.19, 41.54], [-5.14, 0.15, 41.55], [-3.34, 3.01, 41.54], [-0.79, 2.12, 40.69], [-1.28, 4.99, 40.11], [-2.95, 0.22, 40.11], [-4.48, 4.93, 40.1], [-5.01, 2.12, 39.39], [-2.37, 3.08, 38.63], [-0.76, 0.2, 38.65], [-5.52, 6.91, 38.64], [-2.87, 5.94, 37.95], [-3.39, 1.16, 37.24], [-4.99, 4.01, 37.23], [-6.59, 1.16, 37.23], [-0.72, 2.12, 36.49], [-4.47, 6.91, 35.81], [-2.85, 3.98, 35.74], [-1.24, 6.9, 35.79], [-5.01, 2.08, 35.05], [-5.52, 4.97, 34.43], [-0.73, 3.96, 34.28], [-2.4, 1.17, 34.44], [-2.79, 5.97, 33.83], [-6.59, 2.99, 32.92], [-4.65, 7.62, 32.76], [-3.47, 3.22, 32.92], [-11.4, 5.92, 43.33], [-11.86, 1.3, 42.82], [-1.01, 4.05, 42.83], [-8.67, 4.82, 42.82], [-9.29, 2.13, 42.18], [-0.27, 7.01, 41.54], [-11.49, 3.97, 41.55], [-9.7, 6.83, 41.54], [-7.14, 5.94, 40.69], [-7.63, 1.17, 40.11], [-9.3, 4.04, 40.11], [-10.83, 1.11, 40.1], [-11.37, 5.94, 39.39], [-8.73, 6.9, 38.63], [-7.12, 4.02, 38.65], [-11.88, 3.09, 38.64], [-9.23, 2.12, 37.95], [-9.77, 4.99, 37.21], [-11.34, 0.23, 37.21], [-0.21, 4.96, 37.18], [-7.13, 5.94, 36.51], [-10.85, 3.1, 35.74], [-9.24, 0.19, 35.72], [-7.62, 3.13, 35.82], [-11.36, 5.98, 35.0], [-11.92, 1.07, 34.26], [-6.99, 0.18, 34.39], [-8.74, 5.07, 34.33], [-9.09, 2.09, 33.85], [-0.41, 6.68, 32.78], [-11.05, 4.05, 32.93], [-9.74, 7.28, 32.66]], "relaxed_positions_A": [[-0.66, 2.01, 7.07], [-0.67, 5.64, 7.08], [-2.76, 1.85, 8.0], [-2.77, 5.79, 8.0], [-4.04, 3.82, 7.97], [-6.31, 3.83, 8.21], [-6.6, 0.01, 8.36], [-4.06, 7.64, 8.57], [-0.75, 3.82, 10.34], [-3.15, 3.82, 10.22], [-3.16, 0.0, 10.62], [-0.9, 7.64, 10.66], [-6.27, 1.96, 11.55], [-6.27, 5.67, 11.56], [-3.9, 1.86, 11.65], [-3.9, 5.78, 11.65], [-0.72, 1.96, 13.8], [-0.72, 5.68, 13.8], [-3.09, 1.87, 13.9], [-3.09, 5.76, 13.9], [-4.07, 3.82, 14.85], [-6.34, 3.82, 14.89], [-6.36, 0.0, 15.03], [-3.96, 0.0, 15.09], [-0.78, 3.82, 17.0], [-3.18, 3.82, 17.06], [-3.16, 0.0, 17.2], [-0.89, 0.0, 17.24], [-6.26, 1.94, 18.19], [-6.26, 5.69, 18.19], [-3.9, 1.86, 18.29], [-3.9, 5.78, 18.29], [-0.72, 1.96, 20.44], [-0.72, 5.68, 20.44], [-3.09, 1.87, 20.54], [-3.09, 5.76, 20.54], [-4.07, 3.82, 21.49], [-6.34, 3.82, 21.53], [-6.36, 0.0, 21.67], [-3.96, 0.0, 21.73], [-0.78, 3.82, 23.64], [-3.18, 3.82, 23.7], [-3.16, 0.0, 23.83], [-0.89, 0.0, 23.88], [-6.26, 1.94, 24.82], [-6.26, 5.69, 24.82], [-3.9, 1.86, 24.92], [-3.9, 5.78, 24.92], [-0.68, 2.03, 27.12], [-0.72, 5.69, 27.08], [-3.04, 1.91, 27.19], [-3.12, 5.71, 27.2], [-4.14, 3.77, 28.16], [-6.51, 3.6, 28.33], [-6.25, 7.4, 28.01], [-3.94, 7.65, 28.33], [-1.48, 4.17, 31.68], [-3.27, 4.8, 30.1], [-3.33, 7.02, 30.48], [-1.23, 0.3, 30.52], [-7.21, 0.82, 31.76], [-7.24, 6.07, 32.36], [-4.99, 1.96, 31.13], [-5.11, 5.03, 31.83], [-7.02, 2.01, 7.07], [-7.03, 5.64, 7.08], [-9.12, 1.85, 8.0], [-9.13, 5.79, 8.0], [-10.4, 3.82, 7.97], [-12.67, 3.83, 8.21], [-0.24, 0.01, 8.36], [-10.41, 7.64, 8.57], [-7.11, 3.82, 10.34], [-9.51, 3.82, 10.22], [-9.52, 0.0, 10.62], [-7.25, 7.64, 10.66], [-12.63, 1.96, 11.55], [-12.63, 5.67, 11.56], [-10.26, 1.86, 11.65], [-10.26, 5.78, 11.65], [-7.08, 1.96, 13.8], [-7.08, 5.68, 13.8], [-9.44, 1.87, 13.9], [-9.44, 5.76, 13.9], [-10.43, 3.82, 14.85], [-12.69, 3.82, 14.89], [-12.71, 0.0, 15.03], [-10.31, 0.0, 15.09], [-7.14, 3.82, 17.0], [-9.53, 3.82, 17.06], [-9.51, 0.0, 17.2], [-7.25, 0.0, 17.24], [-12.62, 1.94, 18.19], [-12.62, 5.69, 18.19], [-10.26, 1.86, 18.29], [-10.26, 5.78, 18.29], [-7.08, 1.96, 20.44], [-7.08, 5.68, 20.44], [-9.44, 1.87, 20.54], [-9.44, 5.76, 20.54], [-10.43, 3.82, 21.49], [-12.69, 3.82, 21.53], [-12.71, 0.0, 21.67], [-10.31, 0.0, 21.73], [-7.14, 3.82, 23.64], [-9.53, 3.82, 23.7], [-9.51, 0.0, 23.83], [-7.25, 0.0, 23.88], [-12.62, 1.94, 24.82], [-12.62, 5.69, 24.82], [-10.26, 1.86, 24.92], [-10.26, 5.78, 24.92], [-7.08, 1.81, 27.04], [-7.17, 5.41, 27.0], [-9.47, 1.95, 27.17], [-9.52, 5.82, 27.21], [-10.37, 3.86, 28.24], [-12.63, 3.86, 28.34], [-12.74, 0.02, 28.35], [-10.34, 0.09, 28.37], [-8.63, 4.07, 31.81], [-7.93, 2.59, 29.96], [-9.05, 0.58, 30.3], [-7.38, 6.71, 30.0], [-0.98, 1.88, 32.33], [-0.64, 5.54, 29.8], [-11.28, 1.86, 31.85], [-11.26, 5.84, 31.13], [-5.04, 2.12, 43.41], [-5.5, 5.13, 42.9], [-7.36, 0.24, 42.9], [-2.31, 1.02, 42.9], [-2.93, 5.96, 42.25], [-6.62, 3.2, 41.62], [-5.13, 0.17, 41.63], [-3.34, 3.02, 41.62], [-0.78, 2.13, 40.77], [-1.27, 5.0, 40.19], [-2.94, 0.24, 40.19], [-4.47, 4.94, 40.18], [-5.01, 2.13, 39.47], [-2.37, 3.09, 38.71], [-0.76, 0.21, 38.72], [-5.51, 6.92, 38.72], [-2.86, 5.95, 38.03], [-3.38, 1.14, 37.28], [-4.99, 4.03, 37.25], [-6.62, 1.15, 37.26], [-0.73, 2.12, 36.54], [-4.48, 6.92, 35.87], [-2.84, 3.96, 35.8], [-1.23, 6.93, 35.88], [-4.98, 2.09, 35.13], [-5.51, 5.01, 34.43], [-0.73, 3.97, 34.28], [-2.36, 1.18, 34.43], [-2.77, 6.02, 33.94], [-6.57, 3.02, 32.95], [-4.65, 7.69, 32.8], [-3.52, 3.19, 32.93], [-11.39, 5.93, 43.41], [-11.85, 1.31, 42.9], [-1.0, 4.06, 42.9], [-8.66, 4.84, 42.9], [-9.29, 2.14, 42.25], [-0.26, 7.02, 41.62], [-11.49, 3.98, 41.63], [-9.69, 6.84, 41.62], [-7.14, 5.95, 40.77], [-7.63, 1.18, 40.19], [-9.3, 4.06, 40.19], [-10.83, 1.12, 40.18], [-11.36, 5.95, 39.47], [-8.72, 6.91, 38.71], [-7.11, 4.03, 38.72], [-11.87, 3.1, 38.72], [-9.22, 2.13, 38.03], [-9.72, 4.97, 37.26], [-11.33, 0.26, 37.28], [-0.21, 4.95, 37.21], [-7.1, 5.98, 36.6], [-10.84, 3.04, 35.83], [-9.22, 0.19, 35.79], [-7.59, 3.16, 35.88], [-11.36, 6.02, 35.12], [-11.91, 1.1, 34.25], [-6.99, 0.18, 34.39], [-8.69, 5.12, 34.34], [-9.05, 2.1, 33.9], [-0.37, 6.63, 32.85], [-10.95, 4.18, 33.05], [-9.77, 7.32, 32.69]], "largest_force_eV_per_A": 0.045}, "notes_on_the_results": {"warnings": ["The Fermi level has reached r²SCAN's own valence band, whose carriers hold it back, so the barriers are less sure. The edges are read just behind the relaxed atoms.", "The joined cell has rearranged, moving an atom of Se in Cu₃PSe₄ by 2.2 Å, and another search could end elsewhere.", "The crystals have begun to react or mix, and the values include that. These atoms have lost at least half of their shortest bonds to their own crystal, and are bonded to the other: 2 P of Cu₃PSe₄ (from Se to Nb), 3 Se of Cu₃PSe₄ (from Cu to Nb), 1 Cu of Cu₃PSe₄ (from Se to Nb) and 1 Se of Cu₃PSe₄ (from P to Nb)."]}, "run_times": ["structure search with the learned potential PET-MAD and D3 (192 atoms): 587 s on 16 vCPUs (AMD EPYC).", "r²SCAN+rVV10 potentials and edges of a bulk crystal in our DFT code (16 atoms): 9 s on 16 vCPUs (AMD EPYC).", "HSE06 band edges of a bulk crystal in our DFT code (16 atoms): 11 s on 16 vCPUs (AMD EPYC).", "r²SCAN+rVV10 relaxation of a slab in our DFT code, 5 runs (64 to 192 atoms): 125 to 1,001 s each on 16 vCPUs (AMD EPYC, Intel Xeon).", "r²SCAN+rVV10 single point of a slab in our DFT code, 2 runs (192 atoms): 281 to 321 s each on 60 vCPUs (AMD EPYC).", "r²SCAN+rVV10 single point of a slab in our DFT code, 3 runs (64 to 128 atoms): 104 to 458 s each on 16 vCPUs (AMD EPYC, Intel Xeon)."]}